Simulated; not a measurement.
{"formula": "YAgS2", "space_group": "Pnma", "property": "band gap", "method": {"name": "HSE06, without phonons or spin–orbit coupling, but for the values that name the coupling", "program": "dft", "known_error": "In our tests on 80 compounds of Cu or Ag, HSE06 missed the measured gap by 0.35 eV on average, and was usually too narrow."}, "values": {"band_gap_eV": 3.16, "gap_type": "direct", "valence_top_at": "Γ", "conduction_bottom_at": "Γ", "least_direct_gap_eV": 3.16, "band_gap_with_spin_orbit_eV": 3.15}, "structure": {"cell": {"a": 13.459, "b": 4.059, "c": 6.684}, "sites": [["Ag", "4c", 0.0718, 0.25, 0.0792], ["Y", "4c", 0.363, 0.25, 0.0108], ["S", "4c", 0.0369, 0.25, 0.713], ["S", "4c", 0.2205, 0.25, 0.301]], "relaxed_in": "r²SCAN", "starting_structure": "a guess, made by putting other elements into another crystal's structure, and relaxing or resizing it with learned potentials"}, "ground_state": {"method": "r²SCAN", "program": "dft", "energy_above_hull_meV_per_atom": 0, "band_gap_eV": 2.57, "magnetic_order": "none"}, "notes_on_the_results": {"notes": ["The gap with spin–orbit coupling is HSE06's, less the 0.01 eV that the coupling takes from the gap in r²SCAN on this structure."]}, "run_times": {"this_property": ["HSE06 single point with band energies (16 atoms, 24 k-points, bands at 5 k-points): 18 s on 16 vCPUs (AMD EPYC).", "r²SCAN+SOC single point with band energies (16 atoms, 24 k-points, with a search for the band edges over many further k-points): 21 s on 16 vCPUs (AMD EPYC).", "Together these used 10 vCPU-minutes.", "Of these, the runs added for a study of the band edges with spin–orbit coupling (methods run: r²SCAN+SOC) used 5.6 vCPU-minutes.", "A calculation may also rest on runs that weren't added for it."]}}